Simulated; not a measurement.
{"material": "P4mm PbTiO₃(100) on Pm-3m LaAlO₃(110)", "family": "junctions of semiconductors and insulators", "design": {"substrate": "LaAlO3 Pm-3m", "film": "PbTiO3", "fit": 1}, "method": "One abrupt interface between two stoichiometric slabs in vacuum, at 0 K, with the film strained to the substrate. Indices are on the axes of each space group's standard setting. Each crystal was relaxed beforehand in r²SCAN+rVV10 in VASP. The learned potential PET-MAD ranked its faces and endings, and with D3 chose the arrangement, and but for magnetic metals and some other magnets set the film's thinning and inner displacements and each slab's far face, which DFT holds as they are. r²SCAN+rVV10 in our DFT code (PAW, 480 eV, dipole correction) relaxed up to 6 Å on each side of the interface, and the same atoms of each slab alone, for up to three pairs of endings. The values are those of the pair with the highest work of separation less the cost of its two cuts, which is the potential's less what the bare slabs gain in DFT. Band edges are those of the unstrained bulk crystals in HSE06, plus any spin–orbit shift from r²SCAN in VASP, lined up by the atoms' potentials in each slab's middle, and followed to the interface along any field there.", "check_against_measurements": {"summary": "The valence offsets were compared with published measurements on 103 pairs, whatever face was measured, and the conduction offsets on 40, many of them derived from measured gaps. They were 0.91 and 0.93 eV off (root mean square). Half of the valence offsets were within 0.38 eV, but 19 missed by over 1 eV, and the worst by 3.9 eV. Sorted afterwards, those with a face that is said to be made neutral by a partly filled plane, or with a warning of a field, did no better than predicting no change, and those with a gap of over 6 eV were about 1.2 eV off. The work and the dipole are unchecked. About a fifth of the library was added after this comparison: most of its magnets, ordered alloys and semimetals, every crystal of over 24 atoms, and those with Pr, Nd or a noble gas.", "properties": {"valence offset": {"bar": "missed, with a mean error in a change of 0.92 eV, against a bar of 0.35 and 1.76 for predicting no change", "least_change_taken_as_resolved": "0.95 eV"}, "conduction offset": {"bar": "missed, with a mean error in a change of 0.70 eV, against a bar of 0.35 and 1.42 for predicting no change", "least_change_taken_as_resolved": "0.95 eV"}}}, "warnings": ["Nothing tests how far the two crystals would react in time, or whether this interface could be grown. Other faces, endings or oxygen contents can give very different values."], "caution": "Some of these results are doubtful; see the notes after them.", "substrate": {"formula": "LaAlO3", "space_group": "Pm-3m", "lattice_lengths_A": [3.775, 3.775, 3.775], "face": "(110)", "cells_in_the_ending": 1, "outer_planes_before_relaxing": "O, LaAlO at 1.3 Å, O₂ at 2.7 Å (the cut goes through a plane of O₂, and leaves it partly filled, with O)", "on_the_relaxed_bare_face": "each element's outermost atom lies at a depth of 0.0 Å for O, 0.9 Å for La and 1.1 Å for Al", "hse06_gap_eV": 4.87, "r2scan_rvv10_gap_without_spin_orbit_coupling_eV": 4.0, "spin_orbit_coupling_included": true, "bare_ionisation_energy_eV": 7.39, "bare_electron_affinity_eV": 2.52}, "film": {"formula": "PbTiO3", "space_group": "P4mm", "lattice_lengths_A": [3.895, 3.895, 4.133], "face": "(100)", "cells_in_the_ending": 1, "outer_planes_before_relaxing": "TiO₂, PbO at 1.9 Å", "on_the_relaxed_bare_face": "each element's outermost atom lies at a depth of 0.0 Å for O, 0.2 Å for Ti and 1.9 Å for Pb", "note": "The lattice lengths are the unstrained crystal's, and the bare levels the strained film's.", "hse06_gap_eV": 2.86, "r2scan_rvv10_gap_without_spin_orbit_coupling_eV": 2.0, "spin_orbit_coupling_included": true, "bare_ionisation_energy_eV": 6.3, "bare_electron_affinity_eV": 3.44}, "fit": "4 cells of PbTiO₃(100) on 3 of LaAlO₃(110), with [010] along [001], in 60.5 Å² and 205 atoms; the film is strained by −3.1% and −3.1% in the plane and +2.8% along its normal", "values": {"valence_offset_eV": 1.03, "conduction_offset_eV": -0.98, "work_of_separation_J_per_m2": 1.86, "shortest_distance_across_A": 1.91, "interface_dipole_eV": -0.07, "alignment": "straddling (type I), with the lower conduction edge in PbTiO₃ and the higher valence edge in PbTiO₃"}, "standard_errors": {}, "definitions": {"valence_offset_eV": "The film's valence edge less the substrate's.", "conduction_offset_eV": "The film's conduction edge less the substrate's.", "work_of_separation_J_per_m2": "The energy to part the interface into two relaxed slabs, with the film still strained.", "shortest_distance_across_A": "The shortest distance between an atom of the substrate and one of the film.", "interface_dipole_eV": "How far joining raises the film's levels against the substrate's, from where a common vacuum level puts them."}, "search": ["the learned potential PET-MAD, with D3's dispersion, relaxed 32 placings of 2 pairs of endings, and has a work of separation of 2.00 J/m² for this one", "LaAlO₃ ends, before relaxing and in one cell of its face, in O, LaAlO at 1.3 Å, O₂ at 2.7 Å (the cut goes through a plane of O₂, and leaves it partly filled, with O)", "PbTiO₃ ends, before relaxing and in one cell of its face, in TiO₂, PbO at 1.9 Å"], "other_endings": ["in the same DFT with PbTiO₃ ending in PbO, TiO₂ at 1.9 Å, which ranks 1.23 J/m² behind: valence offset +1.85 eV, conduction offset −0.16 eV, dipole −0.57 eV and work of separation 0.64 J/m², with a bare ionisation energy of 4.97 eV for PbTiO₃ and Pb–O nearest across (its joined cell's furthest atom, of La, moved 0.56 Å)"], "bonding": "shortest distance across 1.91 Å (O–Al, the film's atom first); contacts within 1.17 times their covalent radii and 0.7 Å of both atoms' shortest: O–Al 1.7 per nm² at 1.91 Å, Ti–O 5.0 per nm² at 1.91–1.95 Å, O–La 8.3 per nm² at 2.49–2.94 Å", "structure": {"cell_A": [[3.775, 0.0, 0.0], [0.0, 16.015, 0.0], [0.0, 0.0, 51.2]], "symbols": "O La Al O O O La Al O O O La Al O O O La Al O O O La Al O O O La Al O O O La Al O O O La Al O O O La Al O O O La Al O O O La Al O O O La Al O O O La Al O O O La Al O O O La Al O O O La Al O O O La Al O O O La Al O O O La Al O O O La Al O O O La Al O O Pb O Ti O O Pb O Ti O O Pb O Ti O O Pb O Ti O O Pb O Ti O O Pb O Ti O O Pb O Ti O O Pb O Ti O O Pb O Ti O O Pb O Ti O O Pb O Ti O O Pb O Ti O O Pb O Ti O O Pb O Ti O O Pb O Ti O O Pb O Ti O O Pb O Ti O O Pb O Ti O O Pb O Ti O O Pb O Ti O O", "substrate_atoms": 105, "positions_from_the_learned_potential_A": [[1.89, 4.32, 6.6], [0.0, 5.28, 7.57], [1.89, 2.82, 7.68], [0.0, 2.53, 7.5], [1.89, 1.28, 8.81], [1.89, 3.9, 9.13], [3.77, 2.65, 10.31], [1.89, 5.34, 10.29], [0.0, 5.36, 10.29], [1.89, 4.06, 11.7], [1.89, 1.38, 11.58], [0.0, 0.0, 12.96], [1.89, 2.67, 12.96], [0.0, 2.67, 12.96], [1.89, 1.33, 14.3], [1.89, 4.0, 14.3], [0.0, 2.67, 15.63], [1.89, 0.0, 15.63], [0.0, 0.0, 15.63], [1.89, 4.0, 16.97], [1.89, 1.33, 16.97], [0.0, 0.0, 18.3], [1.89, 2.67, 18.3], [0.0, 2.67, 18.3], [1.89, 1.4, 19.73], [1.89, 4.05, 19.58], [3.77, 2.66, 20.96], [1.89, 15.99, 21.0], [0.0, 0.07, 21.02], [1.89, 3.9, 22.15], [1.89, 1.21, 22.63], [0.0, 15.86, 23.71], [1.89, 2.82, 23.58], [0.0, 2.67, 23.71], [1.89, 4.38, 24.67], [1.89, 9.66, 6.6], [0.0, 10.61, 7.57], [1.89, 8.16, 7.68], [0.0, 7.87, 7.5], [1.89, 6.62, 8.81], [1.89, 9.23, 9.13], [3.77, 7.99, 10.31], [1.89, 10.68, 10.29], [0.0, 10.7, 10.29], [1.89, 9.4, 11.7], [1.89, 6.72, 11.58], [0.0, 5.34, 12.96], [1.89, 8.01, 12.96], [0.0, 8.01, 12.96], [1.89, 6.67, 14.3], [1.89, 9.34, 14.3], [0.0, 8.01, 15.63], [1.89, 5.34, 15.63], [0.0, 5.34, 15.63], [1.89, 9.34, 16.97], [1.89, 6.67, 16.97], [0.0, 5.34, 18.3], [1.89, 8.01, 18.3], [0.0, 8.01, 18.3], [1.89, 6.7, 19.67], [1.89, 9.37, 19.57], [3.77, 8.07, 20.91], [1.89, 5.34, 20.95], [0.0, 5.34, 20.97], [1.89, 9.22, 22.13], [1.89, 6.55, 22.44], [3.77, 5.38, 23.62], [1.89, 8.09, 23.48], [3.77, 7.85, 23.63], [1.89, 9.36, 24.76], [1.89, 15.0, 6.6], [0.0, 15.95, 7.57], [1.89, 13.5, 7.68], [0.0, 13.21, 7.5], [1.89, 11.96, 8.81], [1.89, 14.57, 9.13], [3.77, 13.32, 10.31], [1.89, 0.0, 10.29], [0.0, 0.02, 10.29], [1.89, 14.74, 11.7], [1.89, 12.06, 11.58], [0.0, 10.68, 12.96], [1.89, 13.35, 12.96], [0.0, 13.35, 12.96], [1.89, 12.01, 14.3], [1.89, 14.68, 14.3], [0.0, 13.35, 15.63], [1.89, 10.68, 15.63], [0.0, 10.68, 15.63], [1.89, 14.68, 16.97], [1.89, 12.01, 16.97], [0.0, 10.68, 18.3], [1.89, 13.35, 18.3], [0.0, 13.35, 18.3], [1.89, 12.05, 19.65], [1.89, 14.75, 19.59], [3.77, 13.26, 20.96], [1.89, 10.66, 20.97], [0.0, 10.66, 20.86], [1.89, 14.62, 22.21], [1.89, 11.9, 22.32], [3.77, 10.77, 24.09], [1.89, 13.29, 23.52], [0.0, 13.3, 23.45], [1.89, 14.65, 24.82], [0.02, 14.55, 44.6], [1.9, 1.11, 44.58], [1.9, 0.82, 42.69], [1.9, 15.05, 42.69], [0.01, 1.16, 42.67], [0.01, 14.71, 40.63], [1.9, 1.09, 40.65], [1.9, 0.82, 38.67], [1.9, 15.07, 38.67], [0.01, 1.14, 38.66], [0.01, 14.7, 36.66], [1.9, 1.09, 36.66], [1.9, 0.82, 34.66], [1.9, 15.07, 34.66], [0.01, 1.14, 34.66], [0.01, 14.7, 32.66], [1.9, 1.09, 32.66], [1.9, 0.81, 30.72], [1.89, 15.07, 30.69], [0.02, 1.17, 30.68], [0.01, 14.6, 28.74], [1.93, 1.16, 28.73], [1.95, 0.89, 26.92], [1.86, 15.11, 27.24], [3.75, 0.84, 26.28], [0.02, 2.54, 44.6], [1.9, 5.11, 44.58], [1.9, 4.82, 42.69], [1.9, 3.04, 42.69], [0.01, 5.17, 42.67], [0.01, 2.69, 40.63], [1.9, 5.09, 40.65], [1.9, 4.83, 38.67], [1.9, 3.06, 38.67], [0.01, 5.14, 38.66], [0.01, 2.69, 36.66], [1.9, 5.09, 36.66], [1.9, 4.83, 34.66], [1.9, 3.06, 34.66], [0.01, 5.14, 34.66], [0.01, 2.69, 32.66], [1.9, 5.09, 32.66], [1.9, 4.94, 30.66], [1.9, 3.11, 30.64], [0.01, 5.12, 30.6], [0.04, 2.89, 28.88], [1.89, 5.07, 28.59], [1.88, 4.62, 26.56], [1.86, 2.86, 26.79], [3.77, 5.06, 26.52], [0.02, 6.54, 44.6], [1.9, 9.11, 44.58], [1.9, 8.83, 42.69], [1.9, 7.05, 42.69], [0.01, 9.17, 42.67], [0.01, 6.7, 40.63], [1.9, 9.1, 40.65], [1.9, 8.83, 38.67], [1.9, 7.07, 38.67], [0.01, 9.15, 38.66], [0.01, 6.69, 36.66], [1.9, 9.1, 36.66], [1.9, 8.83, 34.66], [1.9, 7.07, 34.66], [0.01, 9.15, 34.66], [0.01, 6.69, 32.66], [1.9, 9.1, 32.66], [1.89, 8.84, 30.63], [1.9, 7.04, 30.63], [0.01, 9.09, 30.61], [0.0, 6.67, 28.41], [1.89, 9.14, 28.57], [1.89, 8.83, 26.59], [1.89, 7.09, 26.46], [0.0, 9.47, 26.6], [0.02, 10.55, 44.6], [1.9, 13.12, 44.58], [1.9, 12.83, 42.69], [1.9, 11.05, 42.69], [0.01, 13.18, 42.67], [0.01, 10.7, 40.63], [1.9, 13.1, 40.65], [1.9, 12.83, 38.67], [1.9, 11.07, 38.67], [0.01, 13.15, 38.66], [0.01, 10.69, 36.66], [1.9, 13.1, 36.66], [1.9, 12.83, 34.66], [1.9, 11.07, 34.66], [0.01, 13.15, 34.66], [0.01, 10.69, 32.66], [1.9, 13.1, 32.66], [1.9, 12.77, 30.63], [1.9, 10.97, 30.69], [0.01, 13.08, 30.76], [0.01, 10.79, 28.65], [1.88, 12.92, 28.74], [1.91, 13.44, 26.33], [1.88, 12.08, 24.99], [3.76, 13.15, 26.68]], "relaxed_positions_A": [[1.89, 4.32, 6.6], [0.0, 5.28, 7.57], [1.89, 2.82, 7.68], [0.0, 2.53, 7.5], [1.89, 1.28, 8.81], [1.89, 3.9, 9.13], [3.77, 2.65, 10.31], [1.89, 5.34, 10.29], [0.0, 5.36, 10.29], [1.89, 4.06, 11.7], [1.89, 1.38, 11.58], [0.0, 0.0, 12.96], [1.89, 2.67, 12.96], [0.0, 2.67, 12.96], [1.89, 1.33, 14.3], [1.89, 4.0, 14.3], [0.0, 2.67, 15.63], [1.89, 0.0, 15.63], [0.0, 0.0, 15.63], [1.89, 4.0, 16.97], [1.89, 1.33, 16.97], [0.0, 0.0, 18.3], [1.89, 2.67, 18.3], [0.0, 2.67, 18.3], [1.89, 1.4, 19.75], [1.89, 4.05, 19.58], [3.78, 2.66, 20.97], [1.89, 15.99, 21.01], [-0.0, 0.07, 21.04], [1.89, 3.91, 22.16], [1.89, 1.22, 22.65], [-0.0, 15.86, 23.72], [1.89, 2.83, 23.59], [0.0, 2.69, 23.71], [1.89, 4.39, 24.69], [1.89, 9.66, 6.6], [0.0, 10.61, 7.57], [1.89, 8.16, 7.68], [0.0, 7.87, 7.5], [1.89, 6.62, 8.81], [1.89, 9.23, 9.13], [3.77, 7.99, 10.31], [1.89, 10.68, 10.29], [0.0, 10.7, 10.29], [1.89, 9.4, 11.7], [1.89, 6.72, 11.58], [0.0, 5.34, 12.96], [1.89, 8.01, 12.96], [0.0, 8.01, 12.96], [1.89, 6.67, 14.3], [1.89, 9.34, 14.3], [0.0, 8.01, 15.63], [1.89, 5.34, 15.63], [0.0, 5.34, 15.63], [1.89, 9.34, 16.97], [1.89, 6.67, 16.97], [0.0, 5.34, 18.3], [1.89, 8.01, 18.3], [0.0, 8.01, 18.3], [1.89, 6.71, 19.69], [1.89, 9.37, 19.58], [3.78, 8.07, 20.93], [1.89, 5.34, 20.96], [0.0, 5.35, 20.99], [1.89, 9.23, 22.15], [1.89, 6.56, 22.46], [3.78, 5.38, 23.63], [1.89, 8.1, 23.5], [3.78, 7.86, 23.65], [1.89, 9.37, 24.78], [1.89, 15.0, 6.6], [0.0, 15.95, 7.57], [1.89, 13.5, 7.68], [0.0, 13.21, 7.5], [1.89, 11.96, 8.81], [1.89, 14.57, 9.13], [3.77, 13.32, 10.31], [1.89, 0.0, 10.29], [0.0, 0.02, 10.29], [1.89, 14.74, 11.7], [1.89, 12.06, 11.58], [0.0, 10.68, 12.96], [1.89, 13.35, 12.96], [0.0, 13.35, 12.96], [1.89, 12.01, 14.3], [1.89, 14.68, 14.3], [0.0, 13.35, 15.63], [1.89, 10.68, 15.63], [0.0, 10.68, 15.63], [1.89, 14.68, 16.97], [1.89, 12.01, 16.97], [0.0, 10.68, 18.3], [1.89, 13.35, 18.3], [0.0, 13.35, 18.3], [1.89, 12.05, 19.66], [1.89, 14.75, 19.6], [3.77, 13.26, 20.98], [1.89, 10.66, 20.99], [-0.0, 10.66, 20.9], [1.89, 14.62, 22.23], [1.89, 11.9, 22.35], [3.77, 10.77, 24.08], [1.89, 13.3, 23.55], [-0.0, 13.31, 23.48], [1.89, 14.66, 24.85], [0.02, 14.55, 44.62], [1.9, 1.1, 44.61], [1.9, 0.82, 42.72], [1.9, 15.05, 42.71], [0.01, 1.16, 42.69], [0.01, 14.7, 40.66], [1.9, 1.09, 40.67], [1.9, 0.82, 38.69], [1.9, 15.07, 38.69], [0.01, 1.14, 38.69], [0.01, 14.7, 36.69], [1.9, 1.09, 36.69], [1.9, 0.82, 34.69], [1.9, 15.07, 34.69], [0.01, 1.14, 34.68], [0.01, 14.7, 32.68], [1.9, 1.09, 32.68], [1.9, 0.81, 30.74], [1.9, 15.06, 30.71], [0.02, 1.16, 30.69], [0.0, 14.61, 28.77], [1.94, 1.15, 28.74], [1.95, 0.89, 26.93], [1.86, 15.11, 27.27], [3.74, 0.83, 26.28], [0.02, 2.54, 44.62], [1.9, 5.11, 44.61], [1.9, 4.82, 42.72], [1.9, 3.04, 42.71], [0.01, 5.17, 42.69], [0.01, 2.69, 40.66], [1.9, 5.09, 40.67], [1.9, 4.82, 38.69], [1.9, 3.06, 38.69], [0.01, 5.14, 38.69], [0.01, 2.68, 36.69], [1.9, 5.09, 36.69], [1.9, 4.82, 34.69], [1.9, 3.06, 34.69], [0.01, 5.14, 34.68], [0.01, 2.68, 32.68], [1.9, 5.09, 32.68], [1.9, 4.93, 30.68], [1.9, 3.1, 30.66], [0.01, 5.11, 30.62], [0.03, 2.91, 28.89], [1.89, 5.05, 28.61], [1.88, 4.62, 26.59], [1.85, 2.86, 26.81], [3.77, 5.06, 26.55], [0.02, 6.54, 44.62], [1.9, 9.11, 44.61], [1.9, 8.82, 42.72], [1.9, 7.04, 42.71], [0.01, 9.17, 42.69], [0.01, 6.7, 40.66], [1.9, 9.09, 40.67], [1.9, 8.83, 38.69], [1.9, 7.06, 38.69], [0.01, 9.15, 38.69], [0.01, 6.69, 36.69], [1.9, 9.09, 36.69], [1.9, 8.83, 34.69], [1.9, 7.06, 34.69], [0.01, 9.15, 34.68], [0.01, 6.69, 32.68], [1.9, 9.09, 32.68], [1.9, 8.84, 30.63], [1.9, 7.03, 30.64], [0.01, 9.09, 30.64], [0.0, 6.68, 28.44], [1.89, 9.13, 28.6], [1.89, 8.83, 26.61], [1.89, 7.09, 26.49], [0.0, 9.47, 26.62], [0.02, 10.54, 44.62], [1.9, 13.12, 44.61], [1.9, 12.83, 42.72], [1.9, 11.05, 42.71], [0.01, 13.17, 42.69], [0.01, 10.7, 40.66], [1.9, 13.1, 40.67], [1.9, 12.83, 38.69], [1.9, 11.07, 38.69], [0.01, 13.15, 38.69], [0.01, 10.69, 36.69], [1.9, 13.1, 36.69], [1.9, 12.83, 34.69], [1.9, 11.07, 34.69], [0.01, 13.15, 34.68], [0.01, 10.69, 32.68], [1.9, 13.1, 32.68], [1.89, 12.76, 30.66], [1.9, 10.97, 30.72], [0.01, 13.07, 30.78], [0.01, 10.82, 28.67], [1.89, 12.88, 28.76], [1.89, 13.44, 26.37], [1.88, 12.09, 25.02], [3.77, 13.16, 26.74]], "largest_force_eV_per_A": 0.015}, "notes_on_the_results": {"warnings": ["LaAlO₃'s bare levels, and so the dipole, are those of its partly filled plane, and may be far from a real surface's. So may the line-up, where the crystals hardly bond.", "The joined cell has rearranged, moving an atom of O in PbTiO₃ by 1.9 Å, and another search could end elsewhere."]}, "run_times": ["structure search with the learned potential PET-MAD and D3 (205 atoms): 731 s on 16 vCPUs (AMD EPYC).", "r²SCAN+rVV10 potentials and edges of a bulk crystal in our DFT code, 2 runs (5 atoms): 4 s each on 16 vCPUs (AMD EPYC).", "HSE06 band edges of a bulk crystal in our DFT code, 2 runs (5 atoms): 5 to 10 s each on 16 vCPUs (AMD EPYC).", "r²SCAN+rVV10 relaxation of a slab in our DFT code, 5 runs (100 to 205 atoms): 78 to 1,022 s each on 16 vCPUs (AMD EPYC, Intel Xeon).", "r²SCAN+rVV10 single point of a slab in our DFT code, 5 runs (100 to 205 atoms): 65 to 332 s each on 16 vCPUs (AMD EPYC, Intel Xeon)."]}